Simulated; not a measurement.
{"property": "nucleation of a metal on a surface: a small cluster, flat against heaped", "metal": "Ru", "atoms": 3, "substrate": "Cu(111)", "series": ["Ru clusters on Cu(111), by the number of atoms", "Clusters of 3 atoms on Cu(111), by the metal", "Clusters of 3 Ru atoms, by the substrate"], "slab": "The slab was cut from the bulk crystal, and its lowest 32 atoms are held. Its cell has 64 atoms.", "method": "Plane-wave PAW DFT, with a dipole correction, a 3×3 k-mesh and 0.15 eV of Gaussian smearing, from which the energies are extrapolated to none. r²SCAN+rVV10 (cutoff 450 eV) chose the structures. RPBE (420 eV) and PBEsol (420 eV) relaxed those again wherever they give a value, with no wider search. Each of these has its own lattice constant. In the DFT code each final energy had a search for lower electronic states with collinear spins, which doesn't try every magnetic order. There is no spin–orbit, zero-point or thermal term, and no vibrations were calculated. The free atom is in each method's lowest state, which needn't be the real atom's.", "search": "The learned potentials PET-MAD-S v1.6.0 and PET-OMat-S v1.0.0 (with D3) relaxed 200 random, grown and altered starts, and any that split or came within 4.3 Å of its periodic image was dropped. r²SCAN+rVV10 at 450 eV on a 2×2 k-mesh shifted off Γ began to relax 7 of their low structures, and went on with 4, of which 1 had the full settings. A potential also chose some of the relaxations' steps, but every structure here ends on DFT's own forces (at most 0.06 eV/Å, or 0.08 in the other relaxed methods).", "definitions": "A cluster is heaped if an atom sits on top of others, or stands over 1.2 Å above one and clearly further from the slab, so an upright one counts. Any other is called flat, and can be tilted, puckered or even three-dimensional. Either may be a saddle. One under which a bond of the slab has parted counts apart, as reacted. Reactions, alloying and defects weren't searched for. But for their difference, the energies are of the lower of flat and heaped, and a positive binding is a gain.", "known_errors": "This method missed our own marks against measurements. In r²SCAN+rVV10, dimers' binding on metals had a median error of 47% (0.09 eV; always guessing the measured median gives 34%), too strong in 6 of 14, with the right sign in 10 of 11 changes over 0.1 eV. Lone atoms' binding, nearly all on metals, had a median error of 26% (0.53 eV; always guessing the measured median gives 15%), too strong in 21 of 26, with the right sign in 48 of 62 changes over 0.1 eV. Whether the flat cluster of six is the lower gave the observed wetting in 50 of 59 pairs, and wrongly said 'wets' in 9 and 'does not wet' in 0, while guessing that metals alone are wetted gets 50. No nitride, silica or passivated face was among these. A search of twice the effort from another seed, on 25 random pairs of this sort, ended over 0.1 eV lower for 8 of 129 structures and as much higher for 1 (by at most 1.2 eV, or 11% of that one's binding against free atoms). It found 6 forms that the first hadn't, and missed 3. With a denser mesh (and a metal one layer thicker) or a wider sheet, the binding per atom of 12 clusters of four against free atoms moved by at most 0.09 eV (2%). Heaped less flat moved by at most 0.11 eV (10% of its mean size), but for one case whose new search missed the lowest heap, by 2.0 eV.", "energies_eV": {"binding per atom, against lone adatoms": {"r²SCAN+rVV10": 1.06, "RPBE": 1.17, "PBEsol": 1.45}, "binding of the last atom, against a lone adatom": {"r²SCAN+rVV10": 1.83, "RPBE": 1.85, "PBEsol": 2.25}, "energy per atom over the bulk metal": {"r²SCAN+rVV10": 2.15, "RPBE": 2.07, "PBEsol": 2.45}, "binding per atom, against free atoms": {"r²SCAN+rVV10": 4.52, "RPBE": 3.91, "PBEsol": 5.31}}, "agreement_on_the_sign": {"binding per atom, against lone adatoms": "all 3 methods agree"}, "forms_not_found": {"heaped": "The potentials' search gave no heaped structure, so DFT tried none."}, "structures_in_r²SCAN+rVV10": {"surface_cell_ang": [[10.07, 0.0], [5.04, 8.72]], "flat": {"shape": "planar", "raised_atoms": 0, "distances_between_neighbours_ang": [2.43, 2.43, 2.43], "each_atom's_nearest_in_the_slab_ang": ["Cu 2.42, Cu 2.57", "Cu 2.43, Cu 2.57", "Cu 2.43, Cu 2.57"], "heights_over_the_clean_slab's_highest_atom_but_H_ang": [2.0, 2.0, 2.0], "largest_move_of_a_slab_atom_but_H_ang": 0.2, "bader_charge_e": 0.05, "atoms'_Hirshfeld_moments_muB": [2.2, 2.2, 2.2], "moment_of_the_cell_muB": 7.4, "work_function_eV": 4.23, "binding_within_the_cluster_lifted_off_and_frozen_eV": 6.49, "binding_of_that_frozen_cluster_to_the_slab_eV": 7.06, "distance_to_its_periodic_image_ang": 8.0, "atoms_from_its_middle_ang": ["Ru 0.71 1.21 0.00", "Ru -1.40 0.01 0.00", "Ru 0.69 -1.22 0.00"], "nearest_slab_atoms_ang": ["Cu 1.31 2.27 -2.10", "Cu -2.62 -0.01 -2.10", "Cu 1.31 -2.27 -2.10", "Cu 0.00 0.00 -2.15", "Cu -1.23 2.13 -1.81", "Cu 2.46 0.00 -1.81", "Cu -1.23 -2.13 -1.81"]}}, "lone_adatom": {"binding_against_the_free_atom_eV": {"r²SCAN+rVV10": 3.45, "RPBE": 2.73, "PBEsol": 3.87}, "in_r²SCAN+rVV10": {"each_atom's_nearest_in_the_slab_ang": ["Cu 2.43, Cu 2.44, Cu 2.44"], "heights_over_the_clean_slab's_highest_atom_but_H_ang": [1.88], "largest_move_of_a_slab_atom_but_H_ang": 0.07, "bader_charge_e": 0.1, "atoms'_Hirshfeld_moments_muB": [2.6], "moment_of_the_cell_muB": 3.0, "work_function_eV": 4.37}}, "free_atom's_unpaired_electrons": {"r²SCAN+rVV10": 4.0, "RPBE": 4.0, "PBEsol": 4.0}, "bulk_metal_cohesive_energy_eV": {"r²SCAN+rVV10": 6.67, "RPBE": 5.98, "PBEsol": 7.77}, "clean_slab_in_r²SCAN+rVV10": {"work_function_eV": 4.93}, "other_runs": "Those of the lone adatom, the clean slab and the other references are in this pair's record of two atoms, and each smaller cluster's in its own.", "run_times": ["search for a cluster's structures on the learned potential PET-MAD-S v1.6.0 (67 atoms): 408 s on 8 vCPUs (AMD EPYC).", "search for a cluster's structures on the learned potential PET-OMat-S v1.0.0 (67 atoms): 259 s on 8 vCPUs (AMD EPYC).", "r²SCAN+rVV10 points of a first look at a cluster (first steps chosen on PET-MAD-S v1.6.0, corrected to them), in the DFT code, 4 runs (67 atoms): 132 to 315 s each on 8 vCPUs (AMD EPYC).", "r²SCAN+rVV10 points of a first look at a cluster (first steps chosen on PET-OMat-S v1.0.0, corrected to them), in the DFT code, 3 runs (67 atoms): 113 to 169 s each on 8 vCPUs (AMD EPYC).", "r²SCAN+rVV10 points that relax a cluster (first steps chosen on PET-MAD-S v1.6.0, corrected to them), in the DFT code (67 atoms): 454 s on 8 vCPUs (AMD EPYC).", "r²SCAN+rVV10 points that relax a cluster, with the search for lower states (first steps chosen on PET-MAD-S v1.6.0, corrected to them), in the DFT code (67 atoms): 535 s on 16 vCPUs (AMD EPYC).", "RPBE points that relax a cluster, with the search for lower states (first steps chosen on PET-MAD-S v1.6.0, corrected to them), in the DFT code (67 atoms): 315 s on 16 vCPUs (AMD EPYC).", "PBEsol points that relax a cluster, with the search for lower states (first steps chosen on PET-MAD-S v1.6.0, corrected to them), in the DFT code (67 atoms): 245 s on 16 vCPUs (AMD EPYC).", "r²SCAN+rVV10 single points of a cluster lifted off its slab, with the search for lower states, in the DFT code (3 atoms): 111 s on 8 vCPUs (AMD EPYC)."]}